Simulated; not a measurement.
{"material": "Cmcm Pd₃S(001) on R-3m Bi₂GeTe₄(0001)", "family": "metals on semiconductors and insulators", "design": {"substrate": "Bi2GeTe4", "film": "Pd3S", "fit": 1}, "method": "One abrupt interface between two stoichiometric slabs in vacuum, at 0 K, with the film strained to the substrate. Indices are on the axes of each space group's standard setting. Each crystal was relaxed beforehand in r²SCAN+rVV10 in VASP. The learned potential PET-MAD ranked its faces and endings, and with D3 chose the arrangement, and but for magnetic metals and some other magnets set the film's thinning and inner displacements and each slab's far face, which DFT holds as they are. r²SCAN+rVV10 in our DFT code (PAW, 480 eV, dipole correction) relaxed up to 6 Å on each side of the interface, and the same atoms of each slab alone, for up to three pairs of endings. The values are those of the pair with the highest work of separation less the cost of its two cuts, which is the potential's less what the bare slabs gain in DFT. Band edges are those of the unstrained bulk crystals in HSE06, plus any spin–orbit shift, lined up by the atoms' potentials in each slab's middle, and followed to the interface along any field there. The spin–orbit shifts of Bi₂GeTe₄ are HSE06's own, on that build. They're how far the whole zone's edges move, against the mean potential, when the coupling is turned on.", "check_against_measurements": {"summary": "The barriers were compared with published measurements on 249 pairs, whatever face was measured and with a pair's two barriers related by its measured gap, and were 0.45 eV off for electrons and 0.53 for holes (root mean square), with the largest misses on wide gaps. Their differences between two substrates under one metal beat predicting none, though for electrons only narrowly without the gaps of over 5 eV, but those between two metals on one substrate didn't: they were 0.44 eV off against 0.38, though 70% of those measured at 0.2 eV or more had the right sign. The works were compared with those of 62 pairs, mostly from liquid drops on ceramics or glass and then raised by 28% (the median by which the solid metals' calculated surface energies exceed their liquids' measured surface tensions), and were 0.76 J/m² too high on average, most of all on nitrides, SiC and diamond, and their differences were worse than predicting none (1.04 against 0.54 J/m²). The dipole is unchecked. Where two metals' barriers were calculated to differ by 0.65 eV or more, the measured difference was typically a third of that, so a ranking of metals is the calculation's, and may not hold in real contacts. The 25 electron barriers that were calculated at 0.6 eV or less, with 1.5 eV or more for holes, were 0.5 eV too low on average. About a fifth of the library was added after this comparison: most of its magnets, ordered alloys and semimetals, every crystal of over 24 atoms, and those with Pr, Nd or a noble gas. Eleven electron barriers with those metals, seven of them Cr's, were then 0.77 eV off, or 0.43 without Cr on BN, which was 2.2 eV too low. Three more were stopped unfinished.", "properties": {"electron barrier": {"bar": "missed, with an error in a change of substrate of 0.63 eV, against a bar of 0.40 and 1.31 for predicting no change", "least_change_taken_as_resolved": "0.65 eV"}, "hole barrier": {"bar": "missed, with an error in a change of substrate of 0.80 eV, against a bar of 0.40 and 1.71 for predicting no change", "least_change_taken_as_resolved": "0.8 eV"}}, "failed": {"a barrier's change between two metals on one substrate": "an error of 0.44 eV, against a bar of 0.40 and 0.38 for predicting no change", "work of separation": "an error in a change of 1.04 J/m², against a bar of 0.45 and 0.54 for predicting no change"}}, "known_limit": "Against measurements of liquid metals on crystals with a gap, this method's works of separation did worse than predicting no change. They are those of ideal, clean faces, and can be many times the measured ones, above all on diamond, SiC and nitrides. Our DFT code often warns that a k-mesh, which is shifted off Γ, lacks the crystal's symmetry. For 107 bulk crystals with that warning, the HSE06 gaps were within 0.1 eV of VASP's. Its effect on the slabs is untested.", "warnings": ["Nothing tests how far the two crystals would react in time, or whether this interface could be grown. Other faces, endings or oxygen contents can give very different values."], "caution": "Some of these results are doubtful; see the notes after them.", "substrate": {"formula": "Bi2GeTe4", "space_group": "R-3m", "lattice_lengths_A": [4.333, 4.333, 42.277], "face": "(0001)", "cells_in_the_ending": 1, "outer_planes_before_relaxing": "Te, Bi at 1.7 Å", "on_the_relaxed_bare_face": "each element's outermost atom lies at a depth of 0.0 Å for Te, 1.7 Å for Bi and 5.5 Å for Ge", "hse06_gap_eV": 0.11, "r2scan_rvv10_gap_without_spin_orbit_coupling_eV": 0.88, "spin_orbit_coupling_included": true, "bare_ionisation_energy_eV": 5.15, "bare_electron_affinity_eV": 5.04}, "film": {"formula": "Pd3S", "space_group": "Cmcm", "lattice_lengths_A": [7.367, 5.358, 6.299], "face": "(001)", "cells_in_the_ending": 1, "outer_planes_before_relaxing": "Pd, Pd₂S at 1.6 Å", "on_the_relaxed_bare_face": "each element's outermost atom lies at a depth of 0.0 Å for S and 0.6 Å for Pd", "note": "The lattice lengths are the unstrained crystal's, and the bare levels the strained film's.", "bare_work_function_eV": 4.99}, "fit": "5 cells of Pd₃S(001) on 6 of Bi₂GeTe₄(0001), with [1-30] along [1-210], in 97.5 Å² and 164 atoms; the film is strained by +0.9% and −2.0% in the plane and +1.3% along its normal", "values": {"electron_barrier_eV": null, "hole_barrier_eV": null, "work_of_separation_J_per_m2": 1.17, "shortest_distance_across_A": 2.58, "interface_dipole_eV": null}, "standard_errors": {"electron_barrier_eV": null, "hole_barrier_eV": null, "interface_dipole_eV": null}, "definitions": {"electron_barrier_eV": "The substrate's conduction edge less the Fermi level.", "hole_barrier_eV": "The Fermi level less the substrate's valence edge.", "work_of_separation_J_per_m2": "The energy to part the interface into two relaxed slabs, with the film still strained.", "shortest_distance_across_A": "The shortest distance between an atom of the substrate and one of the film.", "interface_dipole_eV": "How far joining raises the film's levels against the substrate's, from where a common vacuum level puts them.", "standard_errors": "Rough allowances for tied endings, a field in a slab, charge in r²SCAN's bands or a semimetal's gap on the k-mesh. They aren't statistical, and leave out the method's own error."}, "search": ["the learned potential PET-MAD, with D3's dispersion, relaxed 32 placings of 2 pairs of endings, and has a work of separation of 1.20 J/m² for this one", "Bi₂GeTe₄ ends, before relaxing and in one cell of its face, in Te, Bi at 1.7 Å", "Pd₃S ends, before relaxing and in one cell of its face, in Pd, Pd₂S at 1.6 Å"], "other_endings": null, "bonding": "shortest distance across 2.58 Å (Pd–Te, the film's atom first); contacts within 1.17 times their covalent radii and 0.7 Å of both atoms' shortest: Pd–Te 19.5 per nm² at 2.58–3.21 Å, Pd–Bi 4.1 per nm² at 2.76–3.26 Å", "structure": {"cell_A": [[-8.665, 0.0, 0.0], [2.166, -11.256, 0.0], [0.0, 0.0, 51.2]], "symbols": "Te Bi Te Ge Te Bi Te Te Bi Te Ge Te Bi Te Te Bi Te Ge Te Bi Te Te Bi Te Ge Te Bi Te Te Bi Te Ge Te Bi Te Te Bi Te Ge Te Bi Te Te Bi Te Ge Te Bi Te Te Bi Te Ge Te Bi Te Te Bi Te Ge Te Bi Te Te Bi Te Ge Te Bi Te Te Bi Te Ge Te Bi Te Te Bi Te Ge Te Bi Te Pd Pd S Pd Pd Pd S Pd Pd Pd S Pd Pd Pd S Pd Pd Pd S Pd Pd Pd S Pd Pd Pd S Pd Pd Pd S Pd Pd Pd S Pd Pd Pd S Pd Pd Pd S Pd Pd Pd S Pd Pd Pd S Pd Pd Pd S Pd Pd Pd S Pd Pd Pd S Pd Pd Pd S Pd Pd Pd S Pd Pd Pd S Pd Pd Pd S Pd", "substrate_atoms": 84, "positions_from_the_learned_potential_A": [[-2.16, -6.25, 6.7], [-6.49, -3.75, 8.45], [-4.33, -5.0, 10.55], [-2.17, -6.25, 12.19], [-6.5, -3.75, 13.84], [-4.33, -5.0, 15.93], [-2.17, -6.25, 17.68], [-2.17, -3.75, 20.8], [-4.33, -5.0, 22.54], [-2.17, -6.25, 24.64], [-4.33, -7.5, 26.28], [-4.27, -5.03, 27.91], [-2.13, -6.13, 30.04], [-3.27, -7.45, 32.59], [-4.33, -2.5, 6.7], [-6.49, -11.25, 8.45], [-6.5, -1.25, 10.55], [-4.33, -2.5, 12.19], [-8.67, -0.0, 13.84], [-6.5, -1.25, 15.93], [-4.33, -2.5, 17.68], [-4.33, -0.0, 20.8], [-6.5, -1.25, 22.54], [-4.33, -2.5, 24.64], [-6.5, -3.75, 26.28], [-6.47, -1.23, 27.94], [-4.27, -2.54, 29.92], [-6.56, -3.67, 31.76], [-6.5, -6.25, 6.7], [-2.16, -3.75, 8.45], [0.0, -5.0, 10.55], [-6.5, -6.25, 12.19], [-2.17, -3.75, 13.84], [0.0, -5.0, 15.93], [-6.5, -6.25, 17.68], [-6.5, -3.75, 20.8], [0.0, -5.0, 22.54], [-6.5, -6.25, 24.64], [0.0, -7.5, 26.28], [-0.01, -4.96, 27.92], [-6.38, -6.33, 30.09], [0.12, -7.69, 31.71], [0.0, -2.5, 6.7], [-2.16, -11.25, 8.45], [-2.16, -1.25, 10.55], [0.0, -2.5, 12.19], [-4.33, -0.0, 13.84], [-2.17, -1.25, 15.93], [0.0, -2.5, 17.68], [-0.0, -0.0, 20.8], [-2.17, -1.25, 22.54], [0.0, -2.5, 24.64], [-2.17, -3.75, 26.28], [-2.19, -1.29, 27.87], [0.01, -2.47, 29.89], [-1.96, -3.69, 31.93], [0.0, -10.0, 6.7], [-4.33, -7.5, 8.45], [-2.16, -8.75, 10.55], [0.0, -10.01, 12.19], [-4.33, -7.5, 13.84], [-2.17, -8.76, 15.93], [0.0, -10.01, 17.68], [-0.0, -7.5, 20.8], [-2.17, -8.76, 22.54], [0.0, -10.01, 24.64], [-4.33, 0.0, 26.28], [-2.19, -8.71, 27.95], [-0.12, -10.06, 29.8], [-4.57, -0.13, 31.76], [-4.33, -10.0, 6.7], [0.01, -7.5, 8.45], [-6.5, -8.75, 10.55], [-4.33, -10.01, 12.19], [0.0, -7.5, 13.84], [-6.5, -8.76, 15.93], [-4.33, -10.01, 17.68], [-4.33, -7.5, 20.8], [-6.5, -8.76, 22.54], [-4.33, -10.01, 24.64], [0.0, 0.0, 26.28], [-6.57, -8.78, 27.96], [-4.6, -9.38, 30.43], [2.09, -11.21, 31.76], [0.39, -3.26, 44.2], [-0.77, -0.65, 44.24], [-1.82, -2.71, 44.5], [0.68, -5.65, 42.8], [-2.11, -1.29, 41.21], [-0.94, -3.91, 41.22], [0.1, -1.84, 41.17], [0.73, -5.62, 39.61], [0.52, -3.21, 38.07], [-0.67, -0.58, 38.1], [-1.68, -2.66, 38.02], [0.74, -5.58, 36.46], [-2.11, -1.35, 34.79], [-0.91, -3.88, 34.63], [0.17, -1.84, 34.75], [0.86, -5.52, 33.21], [-5.24, -10.01, 44.2], [-6.4, -7.41, 44.24], [1.22, -9.47, 44.5], [-7.12, -1.15, 42.8], [0.92, -8.04, 41.21], [-6.58, -10.66, 41.22], [-5.53, -8.59, 41.17], [-7.07, -1.12, 39.61], [-5.1, -9.95, 38.04], [-6.27, -7.33, 38.0], [1.37, -9.39, 38.06], [-7.21, -1.08, 36.48], [0.94, -8.05, 34.84], [-6.59, -10.69, 34.76], [-5.52, -8.63, 34.74], [-6.75, -1.17, 33.25], [-4.37, -5.51, 44.2], [-5.54, -2.9, 44.24], [-6.58, -4.96, 44.5], [-4.08, -7.9, 42.8], [-6.88, -3.54, 41.21], [-5.71, -6.16, 41.22], [-4.67, -4.09, 41.17], [-4.04, -7.87, 39.61], [-4.23, -5.47, 37.98], [-5.41, -2.85, 37.96], [-6.44, -4.91, 38.04], [-4.02, -7.88, 36.39], [-6.77, -3.48, 34.99], [-5.64, -6.14, 34.93], [-4.54, -4.1, 34.77], [-5.85, -7.71, 32.45], [-3.51, -1.01, 44.2], [-2.5, -9.66, 44.24], [-5.72, -0.46, 44.5], [-3.22, -3.4, 42.8], [-3.85, -10.29, 41.21], [-4.84, -1.66, 41.22], [-1.63, -10.85, 41.17], [-3.17, -3.37, 39.61], [-3.38, -0.97, 37.97], [-2.37, -9.59, 38.0], [-5.61, -0.41, 38.01], [-3.07, -3.44, 36.39], [-3.83, -10.27, 34.9], [-4.78, -1.5, 35.37], [-1.56, -10.77, 34.91], [-4.2, -2.59, 32.98], [-0.48, -7.76, 44.2], [-1.64, -5.16, 44.24], [-2.68, -7.21, 44.5], [-0.19, -10.15, 42.8], [-2.98, -5.79, 41.21], [-1.81, -8.41, 41.22], [-0.77, -6.34, 41.17], [-0.14, -10.12, 39.61], [-0.34, -7.7, 38.02], [-1.51, -5.11, 38.04], [-2.56, -7.18, 37.99], [-0.08, -10.09, 36.45], [-2.91, -5.8, 34.76], [-1.8, -8.41, 34.73], [-0.65, -6.29, 34.83], [-0.17, -10.4, 33.08]], "relaxed_positions_A": [[-2.16, -6.25, 6.7], [-6.49, -3.75, 8.45], [-4.33, -5.0, 10.55], [-2.17, -6.25, 12.19], [-6.5, -3.75, 13.84], [-4.33, -5.0, 15.93], [-2.17, -6.25, 17.68], [-2.17, -3.75, 20.8], [-4.33, -5.0, 22.54], [-2.17, -6.25, 24.64], [-4.33, -7.5, 26.28], [-4.25, -5.06, 27.94], [-2.17, -6.16, 30.08], [-3.32, -7.4, 32.64], [-4.33, -2.5, 6.7], [-6.49, -11.25, 8.45], [-6.5, -1.25, 10.55], [-4.33, -2.5, 12.19], [-8.67, 0.0, 13.84], [-6.5, -1.25, 15.93], [-4.33, -2.5, 17.68], [-4.33, 0.0, 20.8], [-6.5, -1.25, 22.54], [-4.33, -2.5, 24.64], [-6.5, -3.75, 26.28], [-6.47, -1.25, 27.92], [-4.26, -2.51, 29.93], [-6.55, -3.64, 31.81], [-6.5, -6.25, 6.7], [-2.16, -3.75, 8.45], [0.0, -5.0, 10.55], [-6.5, -6.25, 12.19], [-2.17, -3.75, 13.84], [0.0, -5.0, 15.93], [-6.5, -6.25, 17.68], [-6.5, -3.75, 20.8], [0.0, -5.0, 22.54], [-6.5, -6.25, 24.64], [0.0, -7.5, 26.28], [-0.0, -4.96, 27.92], [-6.41, -6.29, 30.11], [0.12, -7.71, 31.77], [0.0, -2.5, 6.7], [-2.16, -11.25, 8.45], [-2.16, -1.25, 10.55], [0.0, -2.5, 12.19], [-4.33, 0.0, 13.84], [-2.17, -1.25, 15.93], [0.0, -2.5, 17.68], [0.0, 0.0, 20.8], [-2.17, -1.25, 22.54], [0.0, -2.5, 24.64], [-2.17, -3.75, 26.28], [-2.18, -1.28, 27.85], [-0.01, -2.46, 29.93], [-1.88, -3.74, 31.98], [0.0, -10.0, 6.7], [-4.33, -7.5, 8.45], [-2.16, -8.75, 10.55], [0.0, -10.01, 12.19], [-4.33, -7.5, 13.84], [-2.17, -8.76, 15.93], [0.0, -10.01, 17.68], [0.0, -7.5, 20.8], [-2.17, -8.76, 22.54], [0.0, -10.01, 24.64], [-4.33, 0.0, 26.28], [-2.22, -8.73, 27.95], [-0.07, -10.05, 29.85], [-4.59, -0.13, 31.75], [-4.33, -10.0, 6.7], [0.01, -7.5, 8.45], [-6.5, -8.75, 10.55], [-4.33, -10.01, 12.19], [0.0, -7.5, 13.84], [-6.5, -8.76, 15.93], [-4.33, -10.01, 17.68], [-4.33, -7.5, 20.8], [-6.5, -8.76, 22.54], [-4.33, -10.01, 24.64], [0.0, 0.0, 26.28], [-6.54, -8.77, 27.98], [-4.53, -9.34, 30.41], [2.11, -11.18, 31.8], [0.37, -3.3, 44.22], [-0.79, -0.7, 44.26], [-1.83, -2.75, 44.52], [0.66, -5.69, 42.82], [-2.13, -1.33, 41.23], [-0.96, -3.95, 41.24], [0.08, -1.88, 41.19], [0.71, -5.66, 39.63], [0.56, -3.23, 38.06], [-0.66, -0.59, 38.1], [-1.68, -2.69, 38.06], [0.75, -5.63, 36.47], [-2.14, -1.36, 34.83], [-0.92, -3.91, 34.64], [0.15, -1.83, 34.8], [0.91, -5.54, 33.25], [-5.26, -10.06, 44.22], [-6.42, -7.45, 44.26], [1.2, -9.51, 44.52], [-7.13, -1.19, 42.82], [0.9, -8.09, 41.23], [-6.59, -10.71, 41.24], [-5.55, -8.64, 41.19], [-7.09, -1.16, 39.63], [-5.08, -9.98, 38.07], [-6.25, -7.35, 38.03], [1.36, -9.43, 38.07], [-7.17, -1.09, 36.5], [0.91, -8.07, 34.86], [-6.59, -10.71, 34.74], [-5.53, -8.63, 34.78], [-6.75, -1.2, 33.29], [-4.39, -5.56, 44.22], [-5.55, -2.95, 44.26], [-6.6, -5.01, 44.52], [-4.1, -7.94, 42.82], [-6.9, -3.58, 41.23], [-5.73, -6.2, 41.24], [-4.68, -4.13, 41.19], [-4.06, -7.92, 39.63], [-4.2, -5.49, 37.97], [-5.39, -2.86, 37.97], [-6.44, -4.94, 38.06], [-4.02, -7.94, 36.44], [-6.83, -3.53, 35.01], [-5.62, -6.17, 34.98], [-4.56, -4.06, 34.78], [-5.87, -7.73, 32.39], [-3.53, -1.05, 44.22], [-2.52, -9.7, 44.26], [-5.73, -0.5, 44.52], [-3.24, -3.44, 42.82], [-3.86, -10.34, 41.23], [-4.86, -1.7, 41.24], [-1.65, -10.89, 41.19], [-3.19, -3.41, 39.63], [-3.36, -0.98, 37.98], [-2.36, -9.61, 38.01], [-5.61, -0.44, 38.06], [-3.07, -3.45, 36.42], [-3.85, -10.3, 34.94], [-4.81, -1.62, 35.28], [-1.59, -10.82, 34.94], [-4.11, -2.6, 32.85], [-0.49, -7.81, 44.22], [-1.65, -5.2, 44.26], [-2.7, -7.26, 44.52], [-0.2, -10.19, 42.82], [-3.0, -5.83, 41.23], [-1.83, -8.46, 41.24], [-0.78, -6.39, 41.19], [-0.16, -10.17, 39.63], [-0.31, -7.73, 38.03], [-1.49, -5.11, 38.04], [-2.56, -7.2, 38.04], [-0.09, -10.12, 36.45], [-2.94, -5.84, 34.89], [-1.83, -8.43, 34.72], [-0.66, -6.29, 34.84], [-0.21, -10.42, 33.09]], "largest_force_eV_per_A": 0.032}, "notes_on_the_results": {"warnings": ["Spin–orbit coupling may close or invert Bi₂GeTe₄'s gap, so its edges may be out by a few tenths of an eV.", "The joined cell has rearranged, moving an atom of Te in Bi₂GeTe₄ by 1.3 Å and an atom of Pd in Pd₃S by 2.0 Å, and another search could end elsewhere.", "Alone, the slab of Pd₃S has rearranged, moving an atom of Pd by 2.6 Å. Its bare levels are that slab's, and the work is measured against it.", "The comparison with measurements had no search of the whole zone, and took every spin–orbit shift from r²SCAN, so it doesn't test how the edges of Bi₂GeTe₄ are found here."], "why_null": "Values of electron_barrier_eV, hole_barrier_eV, interface_dipole_eV and other_endings that aren't known to be sound are left out."}, "run_times": ["structure search with the learned potential PET-MAD and D3 (164 atoms): 288 s on 16 vCPUs (AMD EPYC).", "r²SCAN+rVV10 potentials and edges of a bulk crystal in our DFT code (7 atoms): 7 s on 16 vCPUs (AMD EPYC).", "HSE06 band edges of a bulk crystal in our DFT code (7 atoms): 14 s on 16 vCPUs (AMD EPYC).", "r²SCAN+rVV10 relaxation of a slab in our DFT code, 5 runs (80 to 164 atoms): 102 to 739 s each on 16 vCPUs (Intel Xeon).", "r²SCAN+rVV10 single point of a slab in our DFT code, 2 runs (164 atoms): 338 s each on 60 vCPUs (AMD EPYC).", "r²SCAN+rVV10 single point of a slab in our DFT code, 3 runs (80 to 84 atoms): 155 to 221 s each on 16 vCPUs (Intel Xeon).", "HSE06 band edges of Bi₂GeTe₄, at listed points and over the zone, in our DFT code (7 atoms): 21 s on 16 vCPUs (Intel Xeon).", "HSE06 band edges of Bi₂GeTe₄ over the zone, without and with spin–orbit coupling, each started from r²SCAN, in our DFT code (7 atoms): 93 s on 16 vCPUs (Intel Xeon)."]}